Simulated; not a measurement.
{"material": "Pmc2₁ InGaN₂(100) [wurtzite (11-20)] on P4mm BaTiO₃(100)", "family": "junctions of semiconductors and insulators", "design": {"substrate": "BaTiO3", "film": "InGaN2", "fit": 1}, "method": "One abrupt interface between two stoichiometric slabs in vacuum, at 0 K, with the film strained to the substrate. Indices are on the axes of each space group's standard setting. Each crystal was relaxed beforehand in r²SCAN+rVV10 in VASP. The learned potential PET-MAD ranked its faces and endings, and with D3 chose the arrangement, and but for magnetic metals and some other magnets set the film's thinning and inner displacements and each slab's far face, which DFT holds as they are. r²SCAN+rVV10 in our DFT code (PAW, 480 eV, dipole correction) relaxed up to 6 Å on each side of the interface, and the same atoms of each slab alone, for up to three pairs of endings. The values are those of the pair with the highest work of separation less the cost of its two cuts, which is the potential's less what the bare slabs gain in DFT. Band edges are those of the unstrained bulk crystals in HSE06, plus any spin–orbit shift from r²SCAN in VASP, lined up by the atoms' potentials in each slab's middle, and followed to the interface along any field there.", "check_against_measurements": {"summary": "The valence offsets were compared with published measurements on 103 pairs, whatever face was measured, and the conduction offsets on 40, many of them derived from measured gaps. They were 0.91 and 0.93 eV off (root mean square). Half of the valence offsets were within 0.38 eV, but 19 missed by over 1 eV, and the worst by 3.9 eV. Sorted afterwards, those with a face that is said to be made neutral by a partly filled plane, or with a warning of a field, did no better than predicting no change, and those with a gap of over 6 eV were about 1.2 eV off. The work and the dipole are unchecked. About a fifth of the library was added after this comparison: most of its magnets, ordered alloys and semimetals, every crystal of over 24 atoms, and those with Pr, Nd or a noble gas.", "properties": {"valence offset": {"bar": "missed, with a mean error in a change of 0.92 eV, against a bar of 0.35 and 1.76 for predicting no change", "least_change_taken_as_resolved": "0.95 eV"}, "conduction offset": {"bar": "missed, with a mean error in a change of 0.70 eV, against a bar of 0.35 and 1.42 for predicting no change", "least_change_taken_as_resolved": "0.95 eV"}}}, "warnings": ["Under this face, InGaN₂'s ordered cell has planes with unlike shares of In and Ga, where a random alloy's are alike. So its bare levels and the values belong to this ordering and ending, and needn't be the alloy's.", "InGaN₂ is a small ordered cell, which stands for a crystal whose mixed atoms are usually disordered. Its gap and band edges may differ from a random one's by a few tenths of an eV.", "Nothing tests how far the two crystals would react in time, or whether this interface could be grown. Other faces, endings or oxygen contents can give very different values."], "substrate": {"formula": "BaTiO3", "space_group": "P4mm", "lattice_lengths_A": [3.976, 3.976, 4.038], "face": "(100)", "cells_in_the_ending": 1, "outer_planes_before_relaxing": "TiO₂, BaO at 2.0 Å", "on_the_relaxed_bare_face": "each element's outermost atom lies at a depth of 0.0 Å for O, 0.1 Å for Ti and 1.9 Å for Ba", "hse06_gap_eV": 3.28, "r2scan_rvv10_gap_without_spin_orbit_coupling_eV": 2.21, "spin_orbit_coupling_included": true, "bare_ionisation_energy_eV": 7.45, "bare_electron_affinity_eV": 4.17}, "film": {"formula": "InGaN2", "space_group": "Pmc2_1", "lattice_lengths_A": [3.341, 5.848, 5.45], "face": "(100)", "cells_in_the_ending": 1, "outer_planes_before_relaxing": "In₂N₂, Ga₂N₂ at 1.7 Å", "on_the_relaxed_bare_face": "each element's outermost atom lies at a depth of 0.0 Å for N, 0.1 Å for In and 1.6 Å for Ga", "note": "The lattice lengths are the unstrained crystal's, and the bare levels the strained film's.", "hse06_gap_eV": 1.59, "r2scan_rvv10_gap_without_spin_orbit_coupling_eV": 0.82, "spin_orbit_coupling_included": true, "bare_ionisation_energy_eV": 5.59, "bare_electron_affinity_eV": 4.0}, "fit": "1 cell of InGaN₂(100) on 2 of BaTiO₃(100), with [001] along [011], in 32.1 Å² and 106 atoms; the film is strained by +4.1% and −3.2% in the plane and +0.2% along its normal", "values": {"valence_offset_eV": 1.19, "conduction_offset_eV": -0.5, "work_of_separation_J_per_m2": 2.7, "shortest_distance_across_A": 1.99, "interface_dipole_eV": -0.67, "alignment": "straddling (type I), with the lower conduction edge in InGaN₂ and the higher valence edge in InGaN₂"}, "standard_errors": {}, "definitions": {"valence_offset_eV": "The film's valence edge less the substrate's.", "conduction_offset_eV": "The film's conduction edge less the substrate's.", "work_of_separation_J_per_m2": "The energy to part the interface into two relaxed slabs, with the film still strained.", "shortest_distance_across_A": "The shortest distance between an atom of the substrate and one of the film.", "interface_dipole_eV": "How far joining raises the film's levels against the substrate's, from where a common vacuum level puts them."}, "search": ["the learned potential PET-MAD, with D3's dispersion, relaxed 64 placings of 4 pairs of endings, and has a work of separation of 2.59 J/m² for this one", "BaTiO₃ ends, before relaxing and in one cell of its face, in TiO₂, BaO at 2.0 Å", "InGaN₂ ends, before relaxing and in one cell of its face, in In₂N₂, Ga₂N₂ at 1.7 Å", "InGaN₂'s indices are on its ordered cell's axes, and its (100) is the (11-20) face of its parent wurtzite"], "other_endings": ["in the same DFT with InGaN₂ ending in Ga₂N₂, In₂N₂ at 1.7 Å, which ranks 0.59 J/m² behind: valence offset +1.11 eV, conduction offset −0.58 eV, dipole +0.35 eV and work of separation 2.11 J/m², with a bare ionisation energy of 6.69 eV for InGaN₂ and N–Ti nearest across (its joined cell's furthest atom, of O, moved 0.74 Å)", "in the same DFT with BaTiO₃ ending in BaO, TiO₂ at 2.0 Å, which ranks 1.07 J/m² behind: valence offset +1.60 eV, conduction offset −0.09 eV, dipole +3.37 eV and work of separation 1.62 J/m², with a bare ionisation energy of 3.83 eV for BaTiO₃ and In–O nearest across (its joined cell's furthest atom, of N, moved 0.16 Å)"], "bonding": "shortest distance across 1.99 Å (N–Ti, the film's atom first); contacts within 1.17 times their covalent radii and 0.7 Å of both atoms' shortest: N–Ti 6.2 per nm² at 1.99 Å, In–O 6.2 per nm² at 2.25 Å", "structure": {"cell_A": [[3.976, 4.038, 0.0], [-3.976, 4.038, 0.0], [0.0, 0.0, 56.0]], "symbols": "Ba O Ti O O Ba O Ti O O Ba O Ti O O Ba O Ti O O Ba O Ti O O Ba O Ti O O Ba O Ti O O Ba O Ti O O Ba O Ti O O Ba O Ti O O Ga Ga N N In In N N Ga Ga N N In In N N Ga Ga N N In In N N Ga Ga N N In In N N Ga Ga N N In In N N Ga Ga N N In In N N Ga Ga N N In In N N", "substrate_atoms": 50, "positions_from_the_learned_potential_A": [[0.01, 0.02, 7.33], [-2.0, 6.01, 7.29], [2.0, 2.07, 9.18], [1.99, 3.97, 9.19], [-0.01, 1.98, 9.2], [0.0, 0.01, 11.24], [-1.99, 6.01, 11.23], [1.99, 2.09, 13.2], [1.99, 3.95, 13.2], [-0.0, 1.97, 13.2], [-0.0, 0.01, 15.18], [-1.99, 6.01, 15.18], [1.99, 2.09, 17.17], [1.99, 3.95, 17.17], [-0.0, 1.97, 17.17], [-0.0, 0.01, 19.16], [-1.99, 6.01, 19.16], [2.04, 2.11, 21.15], [1.99, 3.95, 21.13], [-0.03, 1.99, 21.12], [-3.92, 4.05, 23.1], [1.89, 2.02, 23.15], [2.04, 2.15, 25.19], [1.54, 3.93, 25.34], [-0.07, 1.53, 25.34], [0.01, 4.06, 7.33], [1.98, 6.01, 7.29], [-1.97, 2.07, 9.18], [-1.99, 3.97, 9.19], [-0.01, 6.02, 9.2], [0.0, 4.05, 11.24], [1.99, 6.01, 11.23], [-1.99, 2.09, 13.2], [-1.99, 3.95, 13.2], [-0.0, 6.01, 13.2], [-0.0, 4.05, 15.18], [1.99, 6.01, 15.18], [-1.99, 2.09, 17.17], [-1.99, 3.95, 17.17], [-0.0, 6.01, 17.17], [-0.0, 4.05, 19.16], [1.99, 6.01, 19.16], [-1.91, 2.08, 21.15], [-2.01, 3.94, 21.17], [-0.05, 6.01, 21.17], [0.02, 4.09, 23.09], [2.02, 5.94, 23.15], [-1.85, 2.07, 25.19], [-1.72, 3.89, 25.06], [-0.1, 6.29, 25.04], [1.89, 2.92, 48.41], [-1.08, 1.89, 48.41], [3.25, 4.13, 48.71], [0.09, 3.28, 48.71], [-3.32, 4.02, 47.08], [0.01, 4.67, 47.08], [-1.86, 5.67, 46.98], [1.62, 6.17, 46.98], [1.97, 2.71, 45.31], [-1.29, 1.97, 45.31], [3.32, 4.17, 45.35], [0.14, 3.35, 45.35], [-3.32, 4.07, 43.67], [0.05, 4.67, 43.67], [-1.83, 5.69, 43.67], [1.64, 6.2, 43.67], [1.98, 2.7, 41.99], [-1.3, 1.98, 41.99], [3.3, 4.17, 41.99], [0.15, 3.34, 41.99], [-3.32, 4.07, 40.32], [0.05, 4.67, 40.32], [-1.83, 5.69, 40.32], [1.64, 6.2, 40.32], [1.98, 2.7, 38.64], [-1.3, 1.98, 38.64], [3.3, 4.17, 38.64], [0.15, 3.34, 38.64], [-3.32, 4.07, 36.97], [0.05, 4.67, 36.97], [-1.83, 5.69, 36.97], [1.64, 6.2, 36.97], [1.98, 2.7, 35.29], [-1.3, 1.98, 35.3], [3.3, 4.17, 35.29], [0.15, 3.34, 35.3], [-3.32, 4.07, 33.62], [0.05, 4.67, 33.62], [-1.83, 5.69, 33.62], [1.64, 6.2, 33.62], [1.98, 2.7, 31.95], [-1.3, 1.98, 31.95], [3.3, 4.17, 31.95], [0.15, 3.34, 31.95], [-3.33, 4.06, 30.26], [0.05, 4.66, 30.26], [-1.83, 5.68, 30.3], [1.63, 6.19, 30.3], [1.97, 2.68, 28.65], [-1.31, 1.98, 28.65], [3.27, 4.17, 28.58], [0.14, 3.31, 28.58], [-3.38, 4.07, 26.9], [0.06, 4.62, 26.9], [-1.84, 5.61, 27.1], [1.56, 6.18, 27.1]], "relaxed_positions_A": [[0.01, 0.02, 7.33], [-2.0, 6.01, 7.29], [2.0, 2.07, 9.18], [1.99, 3.97, 9.19], [-0.01, 1.98, 9.2], [0.0, 0.01, 11.24], [-1.99, 6.01, 11.23], [1.99, 2.09, 13.2], [1.99, 3.95, 13.2], [0.0, 1.97, 13.2], [0.0, 0.01, 15.18], [-1.99, 6.01, 15.18], [1.99, 2.09, 17.17], [1.99, 3.95, 17.17], [0.0, 1.97, 17.17], [0.0, 0.01, 19.16], [-1.99, 6.01, 19.16], [2.03, 2.11, 21.16], [1.99, 3.96, 21.13], [-0.03, 1.99, 21.12], [-3.92, 4.05, 23.09], [1.89, 2.02, 23.15], [2.04, 2.14, 25.2], [1.54, 3.92, 25.34], [-0.08, 1.53, 25.34], [0.01, 4.06, 7.33], [1.98, 6.01, 7.29], [-1.97, 2.07, 9.18], [-1.99, 3.97, 9.19], [-0.01, 6.02, 9.2], [0.0, 4.05, 11.24], [1.99, 6.01, 11.23], [-1.99, 2.09, 13.2], [-1.99, 3.95, 13.2], [0.0, 6.01, 13.2], [0.0, 4.05, 15.18], [1.99, 6.01, 15.18], [-1.99, 2.09, 17.17], [-1.99, 3.95, 17.17], [0.0, 6.01, 17.17], [0.0, 4.05, 19.16], [1.99, 6.01, 19.16], [-1.92, 2.08, 21.16], [-2.0, 3.94, 21.17], [-0.04, 6.01, 21.17], [0.02, 4.09, 23.09], [2.02, 5.94, 23.15], [-1.86, 2.07, 25.2], [-1.69, 3.9, 25.06], [-0.09, 6.31, 25.04], [1.88, 2.92, 48.42], [-1.08, 1.88, 48.41], [3.25, 4.12, 48.72], [0.09, 3.28, 48.72], [-3.32, 4.02, 47.09], [0.01, 4.67, 47.09], [-1.86, 5.67, 46.99], [1.62, 6.17, 46.99], [1.97, 2.71, 45.32], [-1.29, 1.97, 45.31], [3.32, 4.16, 45.36], [0.13, 3.35, 45.36], [-3.33, 4.06, 43.67], [0.05, 4.66, 43.67], [-1.84, 5.68, 43.67], [1.64, 6.19, 43.67], [1.98, 2.69, 42.0], [-1.3, 1.97, 42.0], [3.3, 4.17, 42.0], [0.14, 3.33, 42.0], [-3.33, 4.06, 40.33], [0.05, 4.66, 40.33], [-1.84, 5.68, 40.33], [1.64, 6.19, 40.33], [1.98, 2.69, 38.65], [-1.3, 1.97, 38.65], [3.3, 4.17, 38.65], [0.14, 3.33, 38.65], [-3.33, 4.06, 36.98], [0.05, 4.66, 36.98], [-1.84, 5.68, 36.98], [1.64, 6.19, 36.98], [1.98, 2.69, 35.3], [-1.3, 1.97, 35.3], [3.3, 4.17, 35.3], [0.14, 3.33, 35.3], [-3.33, 4.06, 33.63], [0.05, 4.66, 33.63], [-1.84, 5.68, 33.63], [1.64, 6.19, 33.63], [1.98, 2.69, 31.96], [-1.3, 1.97, 31.96], [3.3, 4.17, 31.96], [0.14, 3.33, 31.96], [-3.34, 4.06, 30.27], [0.05, 4.65, 30.27], [-1.84, 5.67, 30.32], [1.62, 6.19, 30.32], [1.97, 2.67, 28.66], [-1.32, 1.97, 28.66], [3.27, 4.16, 28.59], [0.14, 3.3, 28.59], [-3.4, 4.07, 26.89], [0.06, 4.59, 26.89], [-1.84, 5.6, 27.1], [1.55, 6.18, 27.1]], "largest_force_eV_per_A": 0.01}, "run_times": ["structure search with the learned potential PET-MAD and D3 (106 atoms): 477 s on 16 vCPUs (AMD EPYC).", "r²SCAN+rVV10 potentials and edges of a bulk crystal in our DFT code, 2 runs (5 to 8 atoms): 4 to 7 s each on 16 vCPUs (AMD EPYC, Intel Xeon).", "HSE06 band edges of a bulk crystal in our DFT code, 2 runs (5 to 8 atoms): 14 to 22 s each on 16 vCPUs (AMD EPYC, Intel Xeon).", "r²SCAN+rVV10 relaxation of a slab in our DFT code, 7 runs (50 to 106 atoms): 38 to 540 s each on 16 vCPUs (AMD EPYC).", "r²SCAN+rVV10 single point of a slab in our DFT code, 7 runs (50 to 106 atoms): 18 to 158 s each on 16 vCPUs (AMD EPYC, Intel Xeon)."]}